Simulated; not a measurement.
{"series": "Adsorption of Ti(NMe2)4 on bare oxides", "what_changes": "the oxide", "about": "These values are gathered from the members' own records, and the series may have further members that aren't given here. A pair of members is compared in the methods that have both. The methods disagree on it if two put it in opposite orders, each by more than any stated margin, and it's otherwise too close to tell if one is within that margin. Signs are counted likewise. A percentage is null where the mean size is within the margin. Agreement between methods doesn't show that they're right.", "quantities": [{"quantity": "adsorption energy, in eV", "methods_and_checks": ["Plane-wave PAW DFT, with one adsorbate in a periodic slab's cell. A learned potential proposed the poses, r²SCAN+rVV10 relaxed the best, and the other functionals took its lowest structure, which they relaxed again on metals and left as it was elsewhere, so another form may be lower in them. Each value is for the lowest structure found in which the adsorbate stays whole, counted from the clean slab and the free adsorbate, and is negative for binding. A member that reacted in every start, or in effect in its lowest structure, is missing. Reactions weren't searched for and no barrier was calculated, so a member with no remark on a lower product may be only metastable too. Members can also differ in their cell, as each one's coverage shows, and unlike surfaces in their slab's thickness and in how fully they're ended."], "members": [{"member": "bare MgO(100)", "note": "0.7 per nm²; Ti bonded to the surface's O at 2.19 Å; its class is unchecked against measurements", "r²SCAN+rVV10": -1.24, "rev-vdW-DF2": -0.81, "RPBE-D3": -1.55, "HSE06-D3": -1.65, "ωB97M-V": -1.27}, {"member": "bare anatase TiO₂(101)", "note": "0.5 per nm²; N bonded to the surface's Ti at 2.09 Å, with 2 Ti–N bonds much stretched; the search also met a lower product of a reaction, at -2.43 eV in r²SCAN+rVV10; its class is unchecked against measurements; its own record has a doubt", "r²SCAN+rVV10": -2.13, "rev-vdW-DF2": -1.58, "RPBE-D3": -1.62, "HSE06-D3": -2.25, "ωB97M-V": -2.1}, {"member": "bare Cu₂O(111)", "note": "0.8 per nm²; Ti bonded to the surface's O at 1.95 Å, with 1 Ti–N bond much stretched; counted from another form of the clean slab, 0.12 eV below its first in r²SCAN+rVV10; its class is unchecked against measurements; its own record has a doubt", "r²SCAN+rVV10": -3.41, "rev-vdW-DF2": -2.82, "RPBE-D3": -3.55, "HSE06-D3": -3.61, "ωB97M-V": -3.6}, {"member": "bare β-Ga₂O₃(010)", "note": "0.7 per nm²; Ti bonded to the surface's O at 2.03 Å, with 1 Ti–N bond much stretched, with 3 Ga–O bonds of the slab opened; counted from a metastable form of the clean slab; its class is unchecked against measurements; its own record has a doubt", "r²SCAN+rVV10": -4.92, "rev-vdW-DF2": -4.35, "RPBE-D3": -4.3, "HSE06-D3": -4.99, "ωB97M-V": -5.08}, {"member": "bare bixbyite Y₂O₃(111)", "note": "0.5 per nm²; Ti bonded to the surface's O at 1.90 Å; its class is unchecked against measurements", "r²SCAN+rVV10": -2.73, "rev-vdW-DF2": -2.23, "RPBE-D3": -2.32, "HSE06-D3": -2.99, "ωB97M-V": -2.88}, {"member": "bare monoclinic ZrO₂(-111)", "note": "0.8 per nm²; Ti bonded to the surface's O at 2.06 Å; its class is unchecked against measurements", "r²SCAN+rVV10": -3.02, "rev-vdW-DF2": -2.41, "RPBE-D3": -2.36, "HSE06-D3": -3.22, "ωB97M-V": -3.3}, {"member": "bare bixbyite In₂O₃(111)", "note": "0.6 per nm²; Ti bonded to the surface's O at 2.13 Å; its class is unchecked against measurements", "r²SCAN+rVV10": -2.82, "rev-vdW-DF2": -2.15, "RPBE-D3": -2.11, "HSE06-D3": -2.81, "ωB97M-V": -2.86}, {"member": "bare rutile SnO₂(110)", "note": "0.8 per nm²; N bonded to the surface's Sn at 2.29 Å; the search also met a lower product of a reaction, at -3.58 eV in r²SCAN+rVV10; that product may have a partly filled band, so its energy may depend more than usual on the coverage; its class is unchecked against measurements; its own record has a doubt", "r²SCAN+rVV10": -2.65, "rev-vdW-DF2": -1.96, "RPBE-D3": -1.81, "HSE06-D3": -2.63, "ωB97M-V": -2.81}, {"member": "bare hexagonal La₂O₃(0001)", "note": "0.8 per nm²; Ti bonded to the surface's O at 2.00 Å; its class is unchecked against measurements", "r²SCAN+rVV10": -2.05, "rev-vdW-DF2": -1.57, "RPBE-D3": -1.51, "HSE06-D3": -2.45, "ωB97M-V": -2.08}], "agreement": {"margin": 0.05, "all methods": {"on_each_member's_sign": {"agree": 9, "disagree": 0}, "on_each_pair's_order": {"agree": 31, "disagree": 2, "too_close_to_tell": 3}}, "rev-vdW-DF2 against r²SCAN+rVV10": {"on_each_member's_sign": {"agree": 9, "disagree": 0}, "on_each_pair's_order": {"agree": 34, "disagree": 1, "too_close_to_tell": 1}, "mean_difference": 0.566, "mean_absolute_difference_as_percent_of_the_mean_size": 20.4, "mean_absolute_difference_in_changes_between_members_as_percent_of_their_mean_size": 9.0}, "RPBE-D3 against r²SCAN+rVV10": {"on_each_member's_sign": {"agree": 9, "disagree": 0}, "on_each_pair's_order": {"agree": 33, "disagree": 1, "too_close_to_tell": 2}, "mean_difference": 0.427, "mean_absolute_difference_as_percent_of_the_mean_size": 19.0, "mean_absolute_difference_in_changes_between_members_as_percent_of_their_mean_size": 37.4}, "HSE06-D3 against r²SCAN+rVV10": {"on_each_member's_sign": {"agree": 9, "disagree": 0}, "on_each_pair's_order": {"agree": 34, "disagree": 2}, "mean_difference": -0.181, "mean_absolute_difference_as_percent_of_the_mean_size": 6.8, "mean_absolute_difference_in_changes_between_members_as_percent_of_their_mean_size": 16.4}, "ωB97M-V against r²SCAN+rVV10": {"on_each_member's_sign": {"agree": 9, "disagree": 0}, "on_each_pair's_order": {"agree": 33, "disagree": 0, "too_close_to_tell": 3}, "mean_difference": -0.112, "mean_absolute_difference_as_percent_of_the_mean_size": 4.3, "mean_absolute_difference_in_changes_between_members_as_percent_of_their_mean_size": 10.1}}}]}